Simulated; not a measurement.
{"property": "how strain changes a point defect's energies", "host": "rock-salt MgO", "formula": "MgO", "defect": "Al on a site of Mg paired with Li on a site of Mg", "symbol": "Al_Mg–Li_Mg", "method": "Plane-wave PAW DFT, in a supercell of 160 sites with one k-point away from Γ, Gaussian smearing of 0.01 eV and no symmetry, at 0 K and without vibrations, dispersion or spin–orbit coupling. Each charge starts from its own lowest site, structure and spin, which a search of many sites, rebonded shapes and random moves had found in r²SCAN and HSE06, without strain and with an older build. HSE06 relaxed the atoms to 0.005 eV/Å without strain, and to 0.01 at each strain of the series. DD-r²SCAN, r²SCAN and HSEsol each moved the atoms again, without strain. Each method has its own lattice and elastic constants, and its cutoff's middle is 510 eV in HSE06, 570 eV in DD-r²SCAN, 570 eV in r²SCAN and 570 eV in HSEsol. DD-r²SCAN is a dielectric-dependent global hybrid on r²SCAN, whose 33.3% of exact exchange is the inverse of r²SCAN's optical permittivity. G₀W₀ gives only the slope of the host's gap, on r²SCAN's orbitals and lattice and among 6×6×6 k-points. Each relaxed cell was searched for lower electronic states, with an open shell's net spin held. A strained one starts from the unstrained structure and magnetic order, so another form may come lower under strain. Dipoles come from the stress less the perfect supercell's, averaged over the defect's own symmetry. Charged formation energies have Kumagai and Oba's correction, with r²SCAN's static permittivity and its slope in the strain. Their dipoles take the band edge's own slope, in place of the program's estimated offset.", "known_error": "Against measurements, and as a share of their mean size, HSE06 missed the volumes of 12 dopants in Si, Ge, GaAs and diamond by 20% on average, the pressure shifts of 16 levels in Si, Ge, GaAs and InP by 19%, and the traceless dipoles of 6 defects in Si and diamond by 26%, with every clear sign right. Most of those levels' shifts are largely the band's own. No other host was checked, and so no oxide or nitride.", "definitions": "Strain and stress are positive in tension. The conventional cell's a lies along x and its b in the plane of x and y, and tensors are listed as xx, yy, zz, yz, xz and xy. The elastic dipole is minus the formation energy's slope in the strain, with the atoms' chemical potentials fixed. The relaxation volume is that energy's slope in the pressure, where 1 Å³ is 6.24 meV/GPa. It's the crystal's change of volume at a fixed number of sites. An atom's listed neighbours are only its nearest, and may leave out bonds that are over about a tenth longer. A charged defect's values depend on where its electrons go, and have the Fermi level tied to the valence band's top unless they name the conduction band. Where a strain splits either edge, dipoles and slopes take its mean, while the series takes the highest valence state and the lowest conduction one. Under biaxial strain the crystal is a film on the named plane with a free face, and under uniaxial stress a bar along the named direction with free sides, both by linear elasticity. Planes or directions that are alike in HSE06 are listed apart where another method tells them apart. They may be alike only by chance. Otherwise that method's state has less symmetry, or a slight distortion was averaged away in HSE06, and then which of them is singled out is arbitrary. Slopes are for the printed orientation under each equivalent plane or direction. The series takes at each sign the one that lowers the energy most, as if the defect could turn. Each charge is oriented and turned by itself, so the difference of two charges' printed slopes needn't be a level's.", "notes": ["All the methods share a supercell and k-point that needn't have the host's symmetry. Where an unpaired electron has nearly equal orbitals to choose from, that can pick one or turn the dipole.", "r²SCAN has no value for the charge +1, since its spin was shared out differently."], "host_crystal": {"space_group": "Fm-3m", "a_b_c_Å": {"HSE06": [4.202, 4.202, 4.202], "DD-r²SCAN": [4.166, 4.166, 4.166], "r²SCAN": [4.204, 4.204, 4.204], "HSEsol": [4.175, 4.175, 4.175]}, "volume_per_atom_Å3": {"HSE06": 9.27, "DD-r²SCAN": 9.04, "r²SCAN": 9.29, "HSEsol": 9.1}, "bulk_modulus_GPa": {"HSE06": 167, "DD-r²SCAN": 181, "r²SCAN": 167, "HSEsol": 173}, "elastic_constants_in_HSE06_GPa": {"C11": 306, "C12": 97, "C44": 155}, "band_gap_eV": {"HSE06": 6.55, "DD-r²SCAN": 8.94, "r²SCAN": 5.69, "HSEsol": 6.69}, "gap_under_pressure_meV_per_GPa": {"HSE06": 64.5, "DD-r²SCAN": 64.7, "r²SCAN": 61.2, "HSEsol": 63.3, "G₀W₀": 73.0}, "dipole_to_add_per_unit_charge_for_the_conduction_band_in_HSE06_eV": [10.8, 10.8, 10.8, 0.0, 0.0, 0.0]}, "states": [{"charge": 1, "net_spin_μB": 1, "structure_in_HSE06": {"point_group_within_0.04_Å": "m", "in_words": "One Al has 6 O at 1.94 to 2.00 Å, and lies on a site of Mg, which in the perfect crystal has 6 neighbours at a mean 2.10 Å. One Li has 1 O at 1.96 Å, 5 O at 2.12 to 2.31 Å and 4 Mg at 2.80 to 2.82 Å, and lies 0.20 Å from a site of Mg, which in the perfect crystal has 6 neighbours at a mean 2.10 Å. The largest moments, in μB, are 0.64 on O.", "nearest_atoms_Å": ["Al -1.04 -0.10 1.04", "Li 1.04 0.10 -1.04", "O -1.10 -0.11 -0.89", "O 0.90 -0.11 1.10", "O 1.03 2.06 -1.03", "O -1.07 1.87 1.07", "O -1.06 -2.07 1.06", "O -3.04 -0.10 1.07", "O -1.07 -0.10 3.04", "O 3.15 -0.12 -1.02", "O 1.02 -0.12 -3.15", "O 1.03 -2.21 -1.03", "Mg 1.03 1.99 -3.11", "Mg 3.11 1.99 -1.03", "Mg -1.04 1.99 -1.04", "Mg 1.04 1.99 1.05"]}, "Bader_charges_and_volumes_in_HSE06": "Al +2.57 e and 3.3 Å³; Li +0.89 e and 2.9 Å³; the perfect host's Mg +1.74 e and 4.5 Å³; the perfect host's O -1.74 e and 14.1 Å³", "elastic_dipole_eV": {"HSE06": [-4.0, -2.8, -4.0, 0.6, -0.3, -0.6], "DD-r²SCAN": [-3.8, -2.4, -3.8, 0.2, -0.3, -0.2], "HSEsol": [-4.2, -3.1, -4.2, 0.8, -0.3, -0.8]}, "relaxation_volume_Å3": {"HSE06": -3.5, "DD-r²SCAN": -3.0, "HSEsol": -3.6}, "relaxation_volume_with_the_Fermi_level_at_the_conduction_band_Å3": {"HSE06": 6.8, "DD-r²SCAN": 7.4, "HSEsol": 6.6}, "slopes_of_the_formation_energy": {"meV_per_%_of_biaxial_strain": {"(0 0 1), (1 0 0)": {"HSE06": 43, "DD-r²SCAN": 39, "HSEsol": 48}, "(0 1 0)": {"HSE06": 62, "DD-r²SCAN": 63, "HSEsol": 66}}, "meV_per_%_of_strain_under_uniaxial_stress": {"[1 1 0], [0 1 -1]": {"HSE06": 26, "DD-r²SCAN": 20, "HSEsol": 31}, "[1 -1 0], [0 1 1]": {"HSE06": 15, "DD-r²SCAN": 17, "HSEsol": 14}, "[1 0 -1]": {"HSE06": 26, "DD-r²SCAN": 26, "HSEsol": 27}, "[1 0 1]": {"HSE06": 33, "DD-r²SCAN": 33, "HSEsol": 34}}}}, {"charge": 0, "net_spin_μB": 0, "structure_in_HSE06": {"point_group_within_0.1_Å": "mm2", "in_words": "One Al has 6 O at 1.93 to 2.01 Å, and lies on a site of Mg, which in the perfect crystal has 6 neighbours at a mean 2.10 Å. One Li has 6 O at 2.12 to 2.17 Å and 11 Mg at 2.90 to 2.95 Å, and lies on a site of Mg, which in the perfect crystal has 6 neighbours at a mean 2.10 Å.", "nearest_atoms_Å": ["Al -1.04 0.00 1.04", "Li 1.04 0.00 -1.04", "O -1.12 0.00 -0.88", "O 0.88 0.00 1.12", "O -1.08 -1.97 1.08", "O -1.08 1.97 1.08", "O -1.08 0.00 3.06", "O -3.06 0.00 1.08", "O 3.17 0.00 -1.02", "O 1.01 0.00 -3.17", "O 1.02 2.16 -1.02", "O 1.02 -2.16 -1.02", "Mg 3.09 0.00 -3.09", "Mg 1.03 2.07 -3.09", "Mg 3.09 2.07 -1.03", "Mg 1.03 -2.07 -3.09", "Mg 3.09 -2.07 -1.03", "Mg 1.03 2.08 1.04", "Mg -1.04 0.00 -3.11", "Mg -1.04 -2.08 -1.03"]}, "Bader_charges_and_volumes_in_HSE06": "Al +2.57 e and 3.3 Å³; Li +0.89 e and 2.9 Å³", "elastic_dipole_eV": {"HSE06": [-5.2, -4.7, -5.2, 0.0, -0.6, 0.0], "DD-r²SCAN": [-5.5, -5.0, -5.5, 0.0, -0.6, 0.0], "r²SCAN": [-5.2, -4.7, -5.2, 0.0, -0.6, 0.0], "HSEsol": [-5.3, -4.8, -5.3, 0.0, -0.6, 0.0]}, "relaxation_volume_Å3": {"HSE06": -4.8, "DD-r²SCAN": -4.7, "r²SCAN": -4.8, "HSEsol": -4.8}, "slopes_of_the_formation_energy": {"meV_per_%_of_biaxial_strain": {"(0 0 1), (1 0 0)": {"HSE06": 66, "DD-r²SCAN": 72, "r²SCAN": 67, "HSEsol": 69}, "(0 1 0)": {"HSE06": 75, "DD-r²SCAN": 81, "r²SCAN": 75, "HSEsol": 77}}, "meV_per_%_of_strain_under_uniaxial_stress": {"[1 1 0], [1 -1 0], [0 1 1], [0 1 -1]": {"HSE06": 31, "DD-r²SCAN": 34, "r²SCAN": 32, "HSEsol": 32}, "[1 0 -1]": {"HSE06": 30, "DD-r²SCAN": 32, "r²SCAN": 30, "HSEsol": 30}, "[1 0 1]": {"HSE06": 41, "DD-r²SCAN": 44, "r²SCAN": 42, "HSEsol": 42}}}}], "levels": [{"transition": "(+1/0)", "above_the_valence_band_eV": {"HSE06": 0.06, "DD-r²SCAN": 1.07, "HSEsol": 0.01}, "growth_of_its_distance_from_the_valence_band_meV_per_GPa": {"HSE06": -9, "DD-r²SCAN": -11, "HSEsol": -7}, "growth_of_its_distance_from_the_conduction_band_meV_per_GPa": {"HSE06": 73, "DD-r²SCAN": 76, "HSEsol": 71}}], "agreement_of_the_methods": "Each of the defect's volumes and slopes has 3 to 4 methods. Of the 16 that aren't close to zero, they agree on every sign, and their range is a median 7% of the largest size. They agree on the order of the charges' volumes.", "series_in_HSE06": {"hydrostatic_pressure": {"volume_change_%": [-1.5, 0.0, 1.5], "pressure_GPa": [2.59, 0.0, -2.42], "band_gap_eV": [6.718, 6.554, 6.395], "charge_+1": {"change_in_formation_energy_meV": [-58, 0, 52], "the_same_at_the_conduction_band_meV": [106, 0, -107], "mean_distance_from_Al_to_its_6_nearest_O_Å": [1.963, 1.97, 1.977], "mean_distance_from_Li_to_its_5_nearest_O_Å": [2.088, 2.101, 2.114]}, "charge_0": {"change_in_formation_energy_meV": [-78, 0, 73], "mean_distance_from_Al_to_its_6_nearest_O_Å": [1.965, 1.972, 1.979], "mean_distance_from_Li_to_its_6_nearest_O_Å": [2.137, 2.151, 2.164]}, "(+1/0)_above_the_valence_band_eV": [0.039, 0.059, 0.08]}, "biaxial_strain_on_(0 0 1)_unless_another_is_named": {"strain_%": [-2.0, -1.0, 0.0, 1.0, 2.0], "stress_GPa": [-7.76, -3.63, 0.0, 3.2, 6.02], "volume_change_per_unit_strain": 1.36, "band_gap_eV": [6.792, 6.671, 6.554, 6.392, 6.232], "rise_of_the_valence_top_beyond_its_mean_slope_meV": [51, 29, 0, 15, 28], "charge_+1": {"plane": ["(0 1 0)", "(0 1 0)", null, "(0 0 1)", "(0 0 1)"], "change_in_formation_energy_meV": [-104, -42, 0, 50, 84], "the_same_at_the_conduction_band_meV": [134, 75, 0, -112, -239], "mean_distance_from_Al_to_its_6_nearest_O_Å": [1.957, 1.964, 1.97, 1.976, 1.982], "mean_distance_from_Li_to_its_5_nearest_O_Å": [2.064, 2.083, 2.101, 2.11, 2.119]}, "charge_0": {"plane": ["(0 1 0)", "(0 1 0)", null, "(0 0 1)", "(0 0 1)"], "change_in_formation_energy_meV": [-184, -83, 0, 58, 101], "mean_distance_from_Al_to_its_6_nearest_O_Å": [1.958, 1.965, 1.972, 1.978, 1.984], "mean_distance_from_Li_to_its_6_nearest_O_Å": [2.126, 2.138, 2.151, 2.163, 2.176]}, "(+1/0)_above_the_valence_band_eV": [-0.021, 0.018, 0.059, 0.067, 0.076], "notes": ["At -2%, (+1/0) lies in the valence band, so the charge +1 isn't stable in the gap there, though the supercell holds it."]}, "uniaxial_stress_along_[1 1 0]_unless_another_is_named": {"strain_%": [-1.0, 0.0, 1.0], "stress_GPa": [-3.36, 0.0, 3.15], "volume_change_per_unit_strain": 0.65, "band_gap_eV": [6.59, 6.554, 6.438], "rise_of_the_valence_top_beyond_its_mean_slope_meV": [33, 0, 45], "charge_+1": {"direction": ["[1 0 1]", null, "[1 -1 0]"], "change_in_formation_energy_meV": [-4, 0, 52], "the_same_at_the_conduction_band_meV": [32, 0, -64], "mean_distance_from_Al_to_its_6_nearest_O_Å": [1.967, 1.97, 1.973], "mean_distance_from_Li_to_its_5_nearest_O_Å": [2.094, 2.101, 2.106]}, "charge_0": {"direction": ["[1 0 1]", null, "[1 0 -1]"], "change_in_formation_energy_meV": [-44, 0, 27], "mean_distance_from_Al_to_its_6_nearest_O_Å": [1.969, 1.972, 1.974], "mean_distance_from_Li_to_its_6_nearest_O_Å": [2.146, 2.151, 2.158]}, "(+1/0)_above_the_valence_band_eV": [0.019, 0.059, 0.034]}}, "run_times": ["HSE06 relaxation and search for lower states of the perfect supercell, in the DFT code (160 atoms): 27 s on one H100.", "HSE06 relaxation and search for lower states, in the DFT code, 2 runs (160 atoms): 27 to 36 s each on one H100.", "HSE06 relaxations and searches for lower states under strain of the perfect supercell, in the DFT code (160 atoms): 40 s on one H100.", "HSE06 relaxations and searches for lower states under strain of the perfect supercell, in the DFT code, 5 runs (160 atoms): 40 to 82 s each on one H200.", "HSE06 relaxations and searches for lower states under strain, in the DFT code, 2 runs (160 atoms): 158 to 215 s each on one H100.", "DD-r²SCAN relaxation and search for lower states of the perfect supercell, in the DFT code (160 atoms): 33 s on one H200.", "DD-r²SCAN relaxation and search for lower states, in the DFT code, 2 runs (160 atoms): 37 to 52 s each on one H100.", "r²SCAN relaxation and search for lower states of the perfect supercell, in the DFT code (160 atoms): 104 s on 8 vCPUs (AMD EPYC).", "r²SCAN relaxation and search for lower states, in the DFT code, 2 runs (160 atoms): 163 to 462 s each on 8 vCPUs (AMD EPYC 9755).", "HSEsol relaxation and search for lower states of the perfect supercell, in the DFT code (160 atoms): 41 s on one H200.", "HSEsol relaxation and search for lower states, in the DFT code, 2 runs (160 atoms): 38 to 49 s each on one H100."]}